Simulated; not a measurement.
{"formula": "Ca2Pd6P", "space_group": "R-3m", "property": "orbital make-up of the electronic states", "method": {"name": "r²SCAN, with Löwdin's projections of the states", "program": "our DFT code", "known_error": "In our tests on 61 crystals, our DFT code and VASP agreed within 0.05 eV on a centre and 1 point on a share nine times in ten, but another choice of orbitals often changes a share by 10 to 60% of itself, and typically moves a centre by 0.1 eV, or by 0.3 for an early metal's d and 0.7 for a metal's p."}, "notes": ["Our DFT code projects the states on free atoms' orbitals, made orthogonal by Löwdin's method, and our own script averages over energy, so counts and shares are approximate.", "A shell's centre is the mean energy of the middle 80% of its filled states, over all its element's atoms, and its marks are the means around their 10% and 90% points. Its count includes its share of the bonds, so a formally empty shell has one too.", "Energies are from the Fermi level, and states are counted down to −12 eV, or −17 for P 3p. A shell may have gaps between its marks, so its centre is a mean and needn't be a level. Weight in a distant band can pull a mark far out, and the centre too.", "Densities of states are of both spins, and are converged to about 5%, except beside narrow peaks and in dips. Those at the Fermi level are averaged over about 0.1 eV, so beside a steep edge they take in its tail.", "The rest of the states lies in shells that aren't named, such as most elements' outer s, or in no orbital, as between the atoms. Most metals' empty p shells aren't projected on, so their neighbours' counts and shares take in part of that weight.", "The empty d shell of Ca is projected on for the shares, and not for the counts.", "The d shell of Ca is wide enough to take in part of the neighbours' states, so its weight at the Fermi level can be too high."], "structure": {"cell": {"a": 5.856, "c": 15.741}, "sites": [["Ca", "6c", 0, 0, 0.2605], ["Pd", "18h", 0.161, 0.839, 0.5717], ["P", "3a", 0, 0, 0]], "relaxed_in": "r²SCAN", "starting_structure": "a guess, made by putting other elements into another crystal's structure, and relaxing or resizing it with learned potentials"}, "values": {"filled_shells": {"Pd 4d": {"electrons_per_atom": 9.4, "centre_eV": -3.11, "lower_mark_eV": -4.7, "upper_mark_eV": -1.6}, "P 3p": {"electrons_per_atom": 3.6, "centre_eV": -5.16, "lower_mark_eV": -6.7, "upper_mark_eV": -0.9}}, "states_at_the_fermi_level_per_eV_per_atom": 0.26, "mean_states_per_eV_per_atom_in_ranges_from_the_fermi_level": {"−1.5 to 0 eV": 0.5, "−0.3 to 0 eV": 0.31, "0 to 0.3 eV": 0.27, "0 to 1.5 eV": 0.3}, "shares_at_the_fermi_level_percent": {"Pd 4d": 51, "P 3p": 20, "Ca 3d": 7, "the rest": 22}, "states_at_the_fermi_level_per_eV_per_atom_of_its_element": {"Ca 3d": 0.08, "Pd 4d": 0.2, "P 3p": 0.47}}, "ground_state": {"method": "r²SCAN", "program": "our DFT code", "energy_above_hull_meV_per_atom": 0, "magnetic_order": "none"}, "notes_on_the_results": {"notes": ["Within 1.5 eV of the Fermi level the density of states, per eV and atom and averaged over about 0.1 eV, is highest (1.29) at −1.40 eV. Within 1.5 eV of the Fermi level it is lowest (0.17) at −0.45 eV."]}, "run_times": {"this_property": ["Our DFT code, r²SCAN single point with density of states, 2 runs (9 atoms, 8×8×8 k-mesh, 14×14×14 k-mesh for the density of states): 15 to 18 s each on 16 vCPUs (AMD EPYC).", "Of these, the runs added for the analysis of the shells (methods run: r²SCAN) used 4.0 vCPU-minutes.", "Of these, the runs added for the analysis of the Fermi level (methods run: r²SCAN) used 4.8 vCPU-minutes.", "A calculation may also rest on runs that weren't added for it."]}}